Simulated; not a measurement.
{"material": "I4₁/amd GdVO₄(100) on P-31m InSiTe₃(0001)", "family": "junctions of semiconductors and insulators", "design": {"substrate": "InSiTe3", "film": "GdVO4", "fit": 1}, "method": "One abrupt interface between two stoichiometric slabs in vacuum, at 0 K, with the film strained to the substrate. Indices are on the axes of each space group's standard setting. Each crystal was relaxed beforehand in r²SCAN+rVV10 in VASP. The learned potential PET-MAD ranked its faces and endings, and with D3 chose the arrangement, and but for magnetic metals and some other magnets set the film's thinning and inner displacements and each slab's far face, which DFT holds as they are. r²SCAN+rVV10 in our DFT code (PAW, 480 eV, dipole correction) relaxed up to 6 Å on each side of the interface, and the same atoms of each slab alone, for up to three pairs of endings. The values are those of the pair with the highest work of separation less the cost of its two cuts, which is the potential's less what the bare slabs gain in DFT. Band edges are those of the unstrained bulk crystals in HSE06, plus any spin–orbit shift from r²SCAN in VASP, lined up by the atoms' potentials in each slab's middle, and followed to the interface along any field there.", "check_against_measurements": {"summary": "The valence offsets were compared with published measurements on 103 pairs, whatever face was measured, and the conduction offsets on 40, many of them derived from measured gaps. They were 0.91 and 0.93 eV off (root mean square). Half of the valence offsets were within 0.38 eV, but 19 missed by over 1 eV, and the worst by 3.9 eV. Sorted afterwards, those with a face that is said to be made neutral by a partly filled plane, or with a warning of a field, did no better than predicting no change, and those with a gap of over 6 eV were about 1.2 eV off. The work and the dipole are unchecked. About a fifth of the library was added after this comparison: most of its magnets, ordered alloys and semimetals, every crystal of over 24 atoms, and those with Pr, Nd or a noble gas.", "properties": {"valence offset": {"bar": "missed, with a mean error in a change of 0.92 eV, against a bar of 0.35 and 1.76 for predicting no change", "least_change_taken_as_resolved": "0.95 eV"}, "conduction offset": {"bar": "missed, with a mean error in a change of 0.70 eV, against a bar of 0.35 and 1.42 for predicting no change", "least_change_taken_as_resolved": "0.95 eV"}}}, "known_limit": "Where our DFT code holds a lanthanide's 4f shell in the core, it uses pslibrary's PAW files with an added f projector. That projector was set by agreement with VASP, so a repeat in VASP isn't wholly independent.", "warnings": ["The 4f electrons of Gd are held in the core, as for a trivalent atom, by pslibrary's PAW files with an added f projector that was set by agreement with VASP.", "Nothing tests how far the two crystals would react in time, or whether this interface could be grown. Other faces, endings or oxygen contents can give very different values."], "substrate": {"formula": "InSiTe3", "space_group": "P-31m", "lattice_lengths_A": [7.08, 7.08, 7.206], "face": "(0001)", "cells_in_the_ending": 1, "outer_planes_before_relaxing": "Te₃, Si at 0.7 Å, In₂ at 1.9 Å", "on_the_relaxed_bare_face": "each element's outermost atom lies at a depth of 0.0 Å for Te, 0.7 Å for Si and 1.9 Å for In", "hse06_gap_eV": 0.87, "r2scan_rvv10_gap_without_spin_orbit_coupling_eV": 0.67, "spin_orbit_coupling_included": true, "bare_ionisation_energy_eV": 5.45, "bare_electron_affinity_eV": 4.57}, "film": {"formula": "GdVO4", "space_group": "I4_1/amd", "lattice_lengths_A": [7.159, 7.159, 6.317], "face": "(100)", "cells_in_the_ending": 1, "outer_planes_before_relaxing": "O₂, Gd₂V₂O₄ at 1.3 Å, O₂ at 2.6 Å", "on_the_relaxed_bare_face": "each element's outermost atom lies at a depth of 0.0 Å for O, 1.2 Å for V and 1.4 Å for Gd", "note": "The lattice lengths are the unstrained crystal's, and the bare levels the strained film's.", "hse06_gap_eV": 4.46, "r2scan_rvv10_gap_without_spin_orbit_coupling_eV": 3.31, "spin_orbit_coupling_included": true, "bare_ionisation_energy_eV": 8.71, "bare_electron_affinity_eV": 4.25}, "fit": "2 cells of GdVO₄(100) on 2 of InSiTe₃(0001), with [010] along [11-20], in 86.8 Å² and 224 atoms; the film is strained by −1.1% and −2.9% in the plane and +1.4% along its normal", "values": {"valence_offset_eV": -3.12, "conduction_offset_eV": 0.46, "work_of_separation_J_per_m2": 0.32, "shortest_distance_across_A": 3.16, "interface_dipole_eV": 0.14, "alignment": "straddling (type I), with the lower conduction edge in InSiTe₃ and the higher valence edge in InSiTe₃"}, "standard_errors": {}, "definitions": {"valence_offset_eV": "The film's valence edge less the substrate's.", "conduction_offset_eV": "The film's conduction edge less the substrate's.", "work_of_separation_J_per_m2": "The energy to part the interface into two relaxed slabs, with the film still strained.", "shortest_distance_across_A": "The shortest distance between an atom of the substrate and one of the film.", "interface_dipole_eV": "How far joining raises the film's levels against the substrate's, from where a common vacuum level puts them."}, "search": ["the learned potential PET-MAD, with D3's dispersion, relaxed 32 placings, and has a work of separation of 0.32 J/m² for this one", "InSiTe₃ ends, before relaxing and in one cell of its face, in Te₃, Si at 0.7 Å, In₂ at 1.9 Å", "GdVO₄ ends, before relaxing and in one cell of its face, in O₂, Gd₂V₂O₄ at 1.3 Å, O₂ at 2.6 Å", "the potential has no spin, and was given Y in place of Gd"], "other_endings": [], "bonding": "shortest distance across 3.16 Å (O–Te, the film's atom first); contacts within 1.17 times their covalent radii and 0.7 Å of both atoms' shortest: none", "structure": {"cell_A": [[7.08, 0.0, 0.0], [0.0, 12.263, 0.0], [0.0, 0.0, 61.44]], "symbols": "Te Te Te Si In In Si Te Te Te Te Te Te Si In In Si Te Te Te Te Te Te Si In In Si Te Te Te Te Te Te Si In In Si Te Te Te Te Te Te Si In In Si Te Te Te Te Te Te Si In In Si Te Te Te Te Te Te Si In In Si Te Te Te Te Te Te Si In In Si Te Te Te O O Gd Gd V V O O O O O O O O Gd Gd V V O O O O O O O O Gd Gd V V O O O O O O O O Gd Gd V V O O O O O O O O Gd Gd V V O O O O O O O O Gd Gd V V O O O O O O O O Gd Gd V V O O O O O O O O Gd Gd V V O O O O O O O O Gd Gd V V O O O O O O O O Gd Gd V V O O O O O O O O Gd Gd V V O O O O O O O O Gd Gd V V O O O O O O", "substrate_atoms": 80, "positions_from_the_learned_potential_A": [[4.74, 4.05, 6.57], [1.2, 2.07, 6.57], [1.14, 6.13, 6.57], [7.08, 12.26, 7.31], [0.0, 4.09, 8.46], [3.54, 2.05, 8.46], [0.0, 0.0, 9.61], [5.88, 2.08, 10.35], [2.34, 4.05, 10.35], [5.94, 6.13, 10.35], [4.74, 4.05, 13.76], [1.2, 2.08, 13.76], [1.14, 6.13, 13.76], [0.0, 0.0, 14.5], [0.0, 4.09, 15.66], [3.54, 2.04, 15.66], [0.0, 0.0, 16.81], [5.88, 2.08, 17.56], [2.34, 4.05, 17.56], [5.94, 6.13, 17.56], [4.74, 4.05, 20.97], [1.2, 2.08, 20.97], [1.14, 6.13, 20.97], [0.0, 0.0, 21.71], [0.0, 4.09, 22.86], [3.54, 2.04, 22.86], [0.0, 0.0, 24.02], [5.88, 2.08, 24.76], [2.34, 4.05, 24.76], [5.94, 6.13, 24.76], [4.74, 4.04, 28.07], [1.2, 2.06, 28.07], [1.17, 6.12, 28.08], [0.02, 12.24, 28.82], [0.02, 4.07, 29.95], [3.56, 2.03, 29.95], [0.05, 12.25, 31.12], [5.93, 2.07, 31.83], [2.39, 4.02, 31.83], [6.0, 6.11, 31.79], [1.2, 10.18, 6.57], [4.74, 8.2, 6.57], [4.68, 12.26, 6.57], [3.54, 6.13, 7.31], [3.54, 10.22, 8.46], [0.0, 8.18, 8.46], [3.54, 6.13, 9.61], [2.34, 8.21, 10.35], [5.88, 10.19, 10.35], [2.4, 12.26, 10.35], [1.2, 10.19, 13.76], [4.74, 8.21, 13.76], [4.68, 12.26, 13.76], [3.54, 6.13, 14.5], [3.54, 10.22, 15.66], [0.0, 8.18, 15.66], [3.54, 6.13, 16.81], [2.34, 8.21, 17.56], [5.88, 10.19, 17.56], [2.4, 12.26, 17.56], [1.2, 10.19, 20.97], [4.74, 8.21, 20.97], [4.68, 12.26, 20.97], [3.54, 6.13, 21.71], [3.54, 10.22, 22.86], [0.0, 8.18, 22.86], [3.54, 6.13, 24.02], [2.34, 8.21, 24.76], [5.88, 10.19, 24.76], [2.4, 12.26, 24.76], [1.21, 10.16, 28.07], [4.75, 8.19, 28.07], [4.71, 12.24, 28.08], [3.56, 6.12, 28.82], [3.57, 10.2, 29.96], [0.03, 8.16, 29.96], [3.59, 6.11, 31.12], [2.41, 8.2, 31.84], [5.95, 10.15, 31.84], [2.46, 12.25, 31.78], [0.64, 2.6, 54.87], [4.2, 3.44, 54.87], [4.19, 11.44, 53.53], [0.65, 0.73, 53.53], [0.65, 9.89, 53.68], [4.19, 2.28, 53.68], [6.43, 11.02, 53.72], [5.49, 1.15, 53.72], [1.95, 11.02, 53.74], [2.89, 1.15, 53.74], [4.19, 3.3, 52.28], [0.66, 2.74, 52.28], [4.19, 11.9, 51.33], [0.66, 0.27, 51.33], [0.66, 2.27, 50.03], [4.19, 9.9, 50.03], [4.2, 0.71, 50.01], [0.65, 11.46, 50.01], [2.88, 1.79, 49.99], [1.96, 10.38, 49.99], [5.51, 1.79, 50.01], [6.42, 10.38, 50.01], [0.63, 0.26, 48.71], [4.22, 11.91, 48.71], [0.67, 2.71, 47.74], [4.18, 3.33, 47.74], [4.19, 11.46, 46.41], [0.65, 0.71, 46.41], [0.66, 9.9, 46.4], [4.19, 2.27, 46.41], [6.42, 10.98, 46.4], [5.51, 1.2, 46.4], [1.96, 11.0, 46.41], [2.89, 1.17, 46.41], [4.17, 3.33, 45.08], [0.68, 2.71, 45.08], [4.21, 11.91, 44.11], [0.64, 0.26, 44.11], [0.65, 2.27, 42.78], [4.19, 9.91, 42.78], [4.2, 0.7, 42.77], [0.65, 11.47, 42.78], [2.88, 1.78, 42.77], [1.97, 10.39, 42.77], [5.49, 1.8, 42.78], [6.43, 10.37, 42.78], [0.63, 0.26, 41.45], [4.22, 11.91, 41.45], [0.67, 2.71, 40.48], [4.18, 3.33, 40.48], [4.19, 11.47, 39.18], [0.65, 0.71, 39.18], [0.66, 9.91, 39.17], [4.19, 2.27, 39.17], [6.43, 10.99, 39.16], [5.5, 1.19, 39.16], [1.97, 10.99, 39.19], [2.88, 1.19, 39.19], [4.17, 3.35, 37.84], [0.62, 2.7, 37.84], [4.08, 11.94, 36.9], [0.77, 0.23, 36.9], [0.66, 2.24, 35.66], [4.18, 9.94, 35.67], [4.19, 0.7, 35.53], [0.65, 11.47, 35.53], [2.9, 1.83, 35.32], [1.94, 10.35, 35.32], [5.5, 1.82, 35.61], [6.43, 10.36, 35.61], [0.53, 0.35, 34.32], [4.32, 11.82, 34.32], [0.64, 8.73, 54.87], [4.2, 9.57, 54.87], [4.19, 5.3, 53.53], [0.65, 6.86, 53.53], [0.65, 3.75, 53.68], [4.19, 8.42, 53.68], [6.43, 4.88, 53.72], [5.49, 7.28, 53.72], [1.95, 4.89, 53.74], [2.89, 7.29, 53.74], [4.19, 9.43, 52.28], [0.66, 8.87, 52.28], [4.19, 5.77, 51.33], [0.66, 6.4, 51.33], [0.66, 8.4, 50.03], [4.19, 3.77, 50.03], [4.2, 6.85, 50.01], [0.65, 5.33, 50.01], [2.88, 7.92, 49.99], [1.96, 4.25, 49.99], [5.51, 7.93, 50.01], [6.42, 4.25, 50.01], [0.63, 6.4, 48.71], [4.22, 5.77, 48.71], [0.67, 8.84, 47.74], [4.18, 9.46, 47.74], [4.19, 5.33, 46.41], [0.65, 6.84, 46.41], [0.66, 3.77, 46.4], [4.19, 8.4, 46.41], [6.42, 4.84, 46.4], [5.51, 7.33, 46.4], [1.96, 4.87, 46.41], [2.89, 7.3, 46.41], [4.17, 9.46, 45.08], [0.68, 8.84, 45.08], [4.21, 5.78, 44.11], [0.64, 6.4, 44.11], [0.65, 8.4, 42.78], [4.19, 3.78, 42.78], [4.2, 6.84, 42.77], [0.65, 5.34, 42.78], [2.88, 7.91, 42.77], [1.97, 4.26, 42.77], [5.49, 7.94, 42.78], [6.43, 4.24, 42.78], [0.63, 6.4, 41.45], [4.22, 5.77, 41.45], [0.67, 8.84, 40.48], [4.18, 9.46, 40.48], [4.19, 5.34, 39.18], [0.65, 6.84, 39.18], [0.65, 3.78, 39.17], [4.2, 8.4, 39.17], [6.42, 4.85, 39.2], [5.51, 7.32, 39.2], [1.96, 4.86, 39.15], [2.89, 7.31, 39.15], [4.22, 9.48, 37.85], [0.68, 8.83, 37.85], [4.32, 5.81, 36.9], [0.53, 6.36, 36.9], [0.64, 8.37, 35.66], [4.2, 3.8, 35.67], [4.19, 6.83, 35.53], [0.66, 5.34, 35.53], [2.89, 7.95, 35.62], [1.96, 4.23, 35.61], [5.49, 7.96, 35.32], [6.44, 4.22, 35.32], [0.78, 6.49, 34.32], [4.07, 5.69, 34.32]], "relaxed_positions_A": [[4.74, 4.05, 6.57], [1.2, 2.07, 6.57], [1.14, 6.13, 6.57], [7.08, 12.26, 7.31], [0.0, 4.09, 8.46], [3.54, 2.05, 8.46], [0.0, 0.0, 9.61], [5.88, 2.08, 10.35], [2.34, 4.05, 10.35], [5.94, 6.13, 10.35], [4.74, 4.05, 13.76], [1.2, 2.08, 13.76], [1.14, 6.13, 13.76], [0.0, 0.0, 14.5], [0.0, 4.09, 15.66], [3.54, 2.04, 15.66], [0.0, 0.0, 16.81], [5.88, 2.08, 17.56], [2.34, 4.05, 17.56], [5.94, 6.13, 17.56], [4.74, 4.05, 20.97], [1.2, 2.08, 20.97], [1.14, 6.13, 20.97], [0.0, 0.0, 21.71], [0.0, 4.09, 22.86], [3.54, 2.04, 22.86], [0.0, 0.0, 24.02], [5.88, 2.08, 24.76], [2.34, 4.05, 24.76], [5.94, 6.13, 24.76], [4.73, 4.05, 28.12], [1.19, 2.06, 28.12], [1.15, 6.12, 28.12], [0.0, 12.25, 28.89], [-0.0, 4.07, 29.99], [3.54, 2.03, 29.99], [0.05, 12.25, 31.2], [5.92, 2.07, 31.91], [2.38, 4.03, 31.91], [6.01, 6.11, 31.86], [1.2, 10.18, 6.57], [4.74, 8.2, 6.57], [4.68, 12.26, 6.57], [3.54, 6.13, 7.31], [3.54, 10.22, 8.46], [0.0, 8.18, 8.46], [3.54, 6.13, 9.61], [2.34, 8.21, 10.35], [5.88, 10.19, 10.35], [2.4, 12.26, 10.35], [1.2, 10.19, 13.76], [4.74, 8.21, 13.76], [4.68, 12.26, 13.76], [3.54, 6.13, 14.5], [3.54, 10.22, 15.66], [0.0, 8.18, 15.66], [3.54, 6.13, 16.81], [2.34, 8.21, 17.56], [5.88, 10.19, 17.56], [2.4, 12.26, 17.56], [1.2, 10.19, 20.97], [4.74, 8.21, 20.97], [4.68, 12.26, 20.97], [3.54, 6.13, 21.71], [3.54, 10.22, 22.86], [0.0, 8.18, 22.86], [3.54, 6.13, 24.02], [2.34, 8.21, 24.76], [5.88, 10.19, 24.76], [2.4, 12.26, 24.76], [1.2, 10.18, 28.12], [4.73, 8.19, 28.12], [4.69, 12.25, 28.12], [3.54, 6.12, 28.89], [3.55, 10.21, 30.0], [0.01, 8.16, 30.0], [3.58, 6.11, 31.2], [2.41, 8.22, 31.92], [5.95, 10.15, 31.91], [2.47, 12.26, 31.86], [0.65, 2.6, 54.95], [4.2, 3.44, 54.95], [4.19, 11.44, 53.61], [0.66, 0.73, 53.61], [0.66, 9.89, 53.76], [4.2, 2.29, 53.76], [6.44, 11.02, 53.8], [5.5, 1.15, 53.8], [1.96, 11.02, 53.83], [2.9, 1.16, 53.82], [4.19, 3.3, 52.36], [0.67, 2.74, 52.36], [4.19, 11.9, 51.41], [0.66, 0.27, 51.42], [0.66, 2.27, 50.11], [4.2, 9.9, 50.11], [4.2, 0.72, 50.09], [0.65, 11.46, 50.1], [2.89, 1.79, 50.07], [1.97, 10.39, 50.07], [5.51, 1.8, 50.09], [6.43, 10.38, 50.1], [0.63, 0.27, 48.79], [4.22, 11.91, 48.79], [0.68, 2.72, 47.82], [4.18, 3.33, 47.82], [4.2, 11.46, 46.49], [0.66, 0.71, 46.49], [0.66, 9.9, 46.49], [4.19, 2.27, 46.49], [6.42, 10.98, 46.48], [5.51, 1.2, 46.48], [1.96, 11.0, 46.49], [2.9, 1.17, 46.49], [4.17, 3.33, 45.16], [0.68, 2.71, 45.16], [4.22, 11.91, 44.19], [0.64, 0.27, 44.19], [0.66, 2.27, 42.86], [4.2, 9.91, 42.86], [4.2, 0.71, 42.86], [0.65, 11.47, 42.86], [2.88, 1.78, 42.85], [1.97, 10.4, 42.85], [5.5, 1.81, 42.86], [6.44, 10.37, 42.86], [0.63, 0.27, 41.53], [4.22, 11.91, 41.53], [0.68, 2.72, 40.56], [4.18, 3.33, 40.56], [4.2, 11.48, 39.22], [0.66, 0.7, 39.22], [0.67, 9.9, 39.23], [4.19, 2.28, 39.23], [6.44, 10.97, 39.22], [5.5, 1.2, 39.22], [1.97, 10.97, 39.26], [2.88, 1.2, 39.26], [4.16, 3.34, 37.9], [0.62, 2.7, 37.9], [4.05, 11.94, 36.95], [0.81, 0.24, 36.94], [0.68, 2.26, 35.66], [4.18, 9.93, 35.66], [4.21, 0.7, 35.58], [0.65, 11.48, 35.58], [2.92, 1.82, 35.33], [1.94, 10.36, 35.33], [5.51, 1.8, 35.72], [6.43, 10.38, 35.72], [0.5, 0.33, 34.36], [4.36, 11.84, 34.36], [0.65, 8.73, 54.95], [4.2, 9.57, 54.95], [4.19, 5.31, 53.61], [0.66, 6.87, 53.61], [0.66, 3.76, 53.76], [4.2, 8.42, 53.76], [6.44, 4.89, 53.8], [5.5, 7.29, 53.8], [1.96, 4.89, 53.83], [2.9, 7.29, 53.82], [4.19, 9.43, 52.36], [0.67, 8.87, 52.36], [4.19, 5.77, 51.41], [0.66, 6.41, 51.42], [0.66, 8.4, 50.11], [4.2, 3.77, 50.11], [4.2, 6.85, 50.09], [0.65, 5.33, 50.1], [2.89, 7.92, 50.07], [1.97, 4.25, 50.07], [5.51, 7.93, 50.09], [6.43, 4.25, 50.1], [0.63, 6.4, 48.79], [4.22, 5.78, 48.79], [0.68, 8.85, 47.82], [4.18, 9.46, 47.82], [4.2, 5.33, 46.49], [0.66, 6.84, 46.49], [0.66, 3.77, 46.49], [4.19, 8.4, 46.49], [6.42, 4.85, 46.48], [5.51, 7.33, 46.48], [1.96, 4.87, 46.49], [2.9, 7.3, 46.49], [4.17, 9.46, 45.16], [0.68, 8.84, 45.16], [4.22, 5.78, 44.19], [0.64, 6.4, 44.19], [0.66, 8.4, 42.86], [4.2, 3.78, 42.86], [4.2, 6.84, 42.86], [0.65, 5.34, 42.86], [2.88, 7.91, 42.85], [1.97, 4.26, 42.85], [5.5, 7.94, 42.86], [6.44, 4.24, 42.86], [0.63, 6.4, 41.53], [4.22, 5.78, 41.53], [0.68, 8.85, 40.56], [4.18, 9.46, 40.56], [4.2, 5.35, 39.22], [0.66, 6.83, 39.22], [0.65, 3.77, 39.23], [4.2, 8.41, 39.23], [6.42, 4.84, 39.27], [5.51, 7.34, 39.27], [1.96, 4.85, 39.21], [2.89, 7.33, 39.21], [4.24, 9.47, 37.9], [0.69, 8.84, 37.9], [4.36, 5.8, 36.94], [0.5, 6.37, 36.95], [0.64, 8.38, 35.66], [4.22, 3.79, 35.66], [4.2, 6.83, 35.58], [0.67, 5.35, 35.58], [2.89, 7.93, 35.72], [1.97, 4.24, 35.73], [5.48, 7.96, 35.33], [6.46, 4.22, 35.33], [0.83, 6.47, 34.36], [4.04, 5.71, 34.36]], "largest_force_eV_per_A": 0.053}, "notes_on_the_results": {"warnings": ["In the slab of GdVO₄, the elements' potentials have shifted from the bulk's by amounts that differ by 0.30 eV, and their mean places its edges."]}, "run_times": ["structure search with the learned potential PET-MAD and D3 (224 atoms): 592 s on 16 vCPUs (AMD EPYC).", "r²SCAN+rVV10 potentials and edges of a bulk crystal in our DFT code (10 atoms): 5 s on 16 vCPUs (AMD EPYC).", "HSE06 band edges of a bulk crystal in our DFT code (10 atoms): 15 s on 16 vCPUs (AMD EPYC).", "r²SCAN+rVV10 potentials and edges of a bulk crystal in our DFT code (12 atoms): 6 s on 16 vCPUs (AMD EPYC).", "HSE06 band edges of a bulk crystal in our DFT code (12 atoms): 31 s on 16 vCPUs (AMD EPYC).", "r²SCAN+rVV10 relaxation of a slab in our DFT code, 4 runs (144 to 224 atoms): 870 to 15,476 s each on 16 vCPUs (AMD EPYC, Intel Xeon).", "r²SCAN+rVV10 single point of a slab in our DFT code (224 atoms): 1,187 s on 60 vCPUs (AMD EPYC).", "r²SCAN+rVV10 relaxation of a slab in our DFT code (80 atoms): 100 s on 16 vCPUs (Intel Xeon).", "r²SCAN+rVV10 single point of a slab in our DFT code (80 atoms): 70 s on 16 vCPUs (AMD EPYC).", "r²SCAN+rVV10 single point of a slab in our DFT code (144 atoms): 284 s on 16 vCPUs (AMD EPYC)."]}